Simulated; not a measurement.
{"series": "Paramagnetic pairs with N on a site of O in θ-Al₂O₃, at the charge -1", "what_changes": "its partner (a small v is a vacancy)", "about": "These values are gathered from the members' own records, and the series may have further members that aren't given here. A pair of members is compared in the methods that have both. The methods disagree on it if two put it in opposite orders, each by more than any stated margin, and it's otherwise too close to tell if one is within that margin. Signs are counted likewise. A percentage is null where the mean size is within the margin. Agreement between methods doesn't show that they're right.", "quantities": [{"quantity": "the principal hyperfine coupling of ²⁷Al, for the shell and along the axis where it's largest in HSE06, in MHz", "methods_and_checks": ["These are calculated by DFT in VASP, in HSE06, a dielectric-dependent PBE0, r²SCAN and PBEsol, all at HSE06's static structure, with no spin–orbit coupling. Even in the hybrids, a small isotropic part can be off by tens of per cent or more for that reason, as each record's tests on radicals show. Each cell has one k-point. For the same spin density a coupling goes as 1/S. Against measured couplings, HSE06's median error in size was 7% for nuclei other than transition-metal guests' own, which passed our check, and 39% for those, which missed it: d³ and d⁵ ions were too small, and the d⁷ and d⁸ ions of Co, Ni and Cu too large."], "members": [{"member": "F_O, S = 1/2", "note": "on site 1 of O's 3 kinds (3 Al at a mean 1.83 Å in the crystal) and site 2 of O's 3 kinds (4 Al at a mean 1.93 Å in the crystal); never the lowest charge", "HSE06": 535.0, "DD-PBE0": 543.0, "r²SCAN": 515.0, "PBEsol": 464.0}, {"member": "H_i, S = 1/2", "note": "on site 1 of O's 3 kinds (3 Al at a mean 1.83 Å in the crystal); never the lowest charge", "HSE06": 285.0, "DD-PBE0": 286.0, "r²SCAN": 275.0, "PBEsol": 255.0}, {"member": "Hf_Al, S = 1/2", "note": "on site 2 of Al's 2 kinds (6 O at a mean 1.93 Å in the crystal) and site 2 of O's 3 kinds (4 Al at a mean 1.93 Å in the crystal)", "HSE06": 65.3, "DD-PBE0": 61.5, "r²SCAN": 67.4, "PBEsol": 80.4}, {"member": "N_O, S = 1/2", "note": "on site 3 of O's 3 kinds (3 Al at a mean 1.79 Å in the crystal) and site 3 of O's 3 kinds (3 Al at a mean 1.79 Å in the crystal); never the lowest charge", "HSE06": -23.8, "DD-PBE0": -25.1, "r²SCAN": -24.4, "PBEsol": -21.3}, {"member": "v_Al, S = 1/2", "note": "on site 1 of Al's 2 kinds (4 O at a mean 1.77 Å in the crystal) and site 3 of O's 3 kinds (3 Al at a mean 1.79 Å in the crystal); never the lowest charge", "HSE06": -18.6, "DD-PBE0": -20.2, "r²SCAN": -20.6, "PBEsol": -15.3}], "agreement": {"margin": 1.0, "all methods": {"on_each_member's_sign": {"agree": 5, "disagree": 0}, "on_each_pair's_order": {"agree": 10, "disagree": 0}}, "DD-PBE0 against HSE06": {"on_each_member's_sign": {"agree": 5, "disagree": 0}, "on_each_pair's_order": {"agree": 10, "disagree": 0}, "mean_difference": 0.46, "mean_absolute_difference_as_percent_of_the_mean_size": 1.7, "mean_absolute_difference_in_changes_between_members_as_percent_of_their_mean_size": 1.8}, "r²SCAN against HSE06": {"on_each_member's_sign": {"agree": 5, "disagree": 0}, "on_each_pair's_order": {"agree": 10, "disagree": 0}, "mean_difference": -6.1, "mean_absolute_difference_as_percent_of_the_mean_size": 3.7, "mean_absolute_difference_in_changes_between_members_as_percent_of_their_mean_size": 3.8}, "PBEsol against HSE06": {"on_each_member's_sign": {"agree": 5, "disagree": 0}, "on_each_pair's_order": {"agree": 10, "disagree": 0}, "mean_difference": -16.0, "mean_absolute_difference_as_percent_of_the_mean_size": 13.1, "mean_absolute_difference_in_changes_between_members_as_percent_of_their_mean_size": 14.5}}}, {"quantity": "the principal hyperfine coupling of ¹⁷O, for the shell and along the axis where it's largest in HSE06, in MHz", "methods_and_checks": ["These are calculated by DFT in VASP, in HSE06, a dielectric-dependent PBE0, r²SCAN and PBEsol, all at HSE06's static structure, with no spin–orbit coupling. Even in the hybrids, a small isotropic part can be off by tens of per cent or more for that reason, as each record's tests on radicals show. Each cell has one k-point. For the same spin density a coupling goes as 1/S. Against measured couplings, HSE06's median error in size was 7% for nuclei other than transition-metal guests' own, which passed our check, and 39% for those, which missed it: d³ and d⁵ ions were too small, and the d⁷ and d⁸ ions of Co, Ni and Cu too large."], "members": [{"member": "F_O, S = 1/2", "note": "on site 1 of O's 3 kinds (3 Al at a mean 1.83 Å in the crystal) and site 2 of O's 3 kinds (4 Al at a mean 1.93 Å in the crystal); never the lowest charge", "HSE06": -186.0, "DD-PBE0": -190.0, "r²SCAN": -185.0, "PBEsol": -159.0}, {"member": "H_i, S = 1/2", "note": "on site 1 of O's 3 kinds (3 Al at a mean 1.83 Å in the crystal); never the lowest charge", "HSE06": -143.0, "DD-PBE0": -145.0, "r²SCAN": -144.0, "PBEsol": -127.0}, {"member": "Hf_Al, S = 1/2", "note": "on site 2 of Al's 2 kinds (6 O at a mean 1.93 Å in the crystal) and site 2 of O's 3 kinds (4 Al at a mean 1.93 Å in the crystal)", "HSE06": -126.0, "DD-PBE0": -126.0, "r²SCAN": -132.0, "PBEsol": -126.0}, {"member": "N_O, S = 1/2", "note": "on site 3 of O's 3 kinds (3 Al at a mean 1.79 Å in the crystal) and site 3 of O's 3 kinds (3 Al at a mean 1.79 Å in the crystal); never the lowest charge", "HSE06": -5.69, "DD-PBE0": -5.61, "r²SCAN": -6.8, "PBEsol": -6.3}, {"member": "v_Al, S = 1/2", "note": "on site 1 of Al's 2 kinds (4 O at a mean 1.77 Å in the crystal) and site 3 of O's 3 kinds (3 Al at a mean 1.79 Å in the crystal); never the lowest charge", "HSE06": -145.0, "DD-PBE0": -150.0, "r²SCAN": -157.0, "PBEsol": -125.0}], "agreement": {"margin": 1.0, "all methods": {"on_each_member's_sign": {"agree": 5, "disagree": 0}, "on_each_pair's_order": {"agree": 7, "disagree": 1, "too_close_to_tell": 2}}, "DD-PBE0 against HSE06": {"on_each_member's_sign": {"agree": 5, "disagree": 0}, "on_each_pair's_order": {"agree": 10, "disagree": 0}, "mean_difference": -2.18, "mean_absolute_difference_as_percent_of_the_mean_size": 1.8, "mean_absolute_difference_in_changes_between_members_as_percent_of_their_mean_size": 3.7}, "r²SCAN against HSE06": {"on_each_member's_sign": {"agree": 5, "disagree": 0}, "on_each_pair's_order": {"agree": 10, "disagree": 0}, "mean_difference": -3.82, "mean_absolute_difference_as_percent_of_the_mean_size": 3.5, "mean_absolute_difference_in_changes_between_members_as_percent_of_their_mean_size": 8.2}, "PBEsol against HSE06": {"on_each_member's_sign": {"agree": 5, "disagree": 0}, "on_each_pair's_order": {"agree": 7, "disagree": 1, "too_close_to_tell": 2}, "mean_difference": 12.5, "mean_absolute_difference_as_percent_of_the_mean_size": 10.5, "mean_absolute_difference_in_changes_between_members_as_percent_of_their_mean_size": 19.8}}}]}